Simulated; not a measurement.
{"formula": "YZnAl", "space_group": "Pnma", "property": "plasma frequency and Fermi velocity", "method": {"name": "r²SCAN", "program": "The DFT code and BoltzTraP2 26.3.1", "known_error": "In our tests on 28 metals, its plasma frequencies missed the measured ones by 13% in the median and were mostly too high, most of all in the magnets Fe and FeSn, at 1.7 and 2.6 times the measured."}, "notes": ["BoltzTraP2 interpolated the bands from 1001 irreducible k-points. The sums over the Fermi surface are at 300 K, without spin–orbit coupling. The plasma frequency is Drude's, unscreened. All electrons are taken to have one mean free path λ, which isn't calculated. Correlations that make electrons heavier are left out.", "These are the figures of the magnetic order that is given, and can change much with that order."], "caution": "The crystal's structure or ground state is in some doubt; see the notes after the results.", "structure": {"cell": {"a": 7.199, "b": 4.449, "c": 7.647}, "sites": [["Y", "4c", 0.0032, 0.25, 0.2185], ["Zn", "4c", 0.2949, 0.25, 0.9155], ["Al", "4c", 0.2078, 0.25, 0.5865]], "relaxed_in": "r²SCAN", "starting_structure": "a guess, made by putting other elements into another crystal's structure, and relaxing or resizing it with learned potentials"}, "values": {"plasma_frequency_eV": 3.37, "rms_fermi_velocity_1e5_m_per_s": 4.43, "resistivity_times_mean_free_path_1e-16_ohm_m2": 21.0, "lowest_plasma_frequency_eV": 2.99, "highest_plasma_frequency_eV": 3.79, "resistivity_times_mean_free_path_along_best_axis_1e-16_ohm_m2": 17.6, "resistivity_times_mean_free_path_along_worst_axis_1e-16_ohm_m2": 24.5, "spin_polarisation_of_current_percent": 12}, "ground_state": {"method": "r²SCAN", "program": "dft", "energy_above_hull_meV_per_atom": 0, "magnetic_order": "ferromagnetic"}, "notes_on_the_results": {"notes": ["The plasma frequency is 3.79 eV along c, 3.27 along b and 2.99 along a, with a root mean square of 3.37.", "The resistivity times λ is 17.6 × 10⁻¹⁶ Ω m² along c, 22.3 along b and 24.5 along a, with a harmonic mean of 21.0.", "The mean plasma frequency is 2.52 eV for the majority spin and 2.23 eV for the minority spin, which add in squares. In these sums the two spins have 0.28 and 0.18 states per eV and atom, with root-mean-square velocities of 4.25 and 4.70 × 10⁵ m/s. With one relaxation time, the current's spin polarisation is 12%, in favour of the majority spin.", "The remaining notes are on the crystal's structure and ground state.", "DFT often gives a metal weak moments that the real one lacks, so this one's may not be real."]}, "run_times": {"this_property": ["r²SCAN single point with band energies, 7 runs (12 atoms, 400 k-points, spin-polarised): from 19 s (bands at 396 k-points) to 65 s (bands at 1,001 k-points) on 16 vCPUs, summing to 4.7 min.", "BoltzTraP2, band interpolation and Boltzmann transport, 4 runs (12 atoms): from 5 s (16 bands, 69 irreducible k-points) to 9 s (18 bands, 1,001 irreducible k-points) on 4 vCPUs (AMD EPYC), summing to 25 s.", "Together these used 77 vCPU-minutes."]}}